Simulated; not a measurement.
{"formula": "La2WN4", "space_group": "Fddd", "property": "phonon spectrum", "method": {"name": "harmonic phonons by finite displacements in r²SCAN", "program": "The DFT code for the forces and phonopy 4.13 for the interpolation, with our own scripts for the force constants and sums", "known_error": "In our tests of r²SCAN on insulators without moments, the highest optical frequency at Γ, without any longitudinal shift, was typically 1.3% from the measured one (91 crystals) and the entropy at 298 K 1.2% (62), with nine in ten within about 6 and 4%, but one soft polar mode was 30% too low."}, "notes": ["The force constants are from frozen waves at 5 distinct wavevectors, on a superlattice that is at least 12 Å across.", "The LO–TO splitting is from Born charges and ε∞ found by perturbation theory with r²SCAN.", "The sums over the modes are given whether or not the crystal survives to each temperature, and leave out anharmonicity and thermal expansion.", "An instability between the calculated wavevectors could be missed, as could a weak one to a uniform strain.", "The Debye temperature is that of a Debye spectrum with the same mean frequency, and can lie far from the usual one, which rests on the sound waves.", "The dispersion's lines are in the reciprocal axes of the conventional cell, and run from Γ up to the wave that doubles the primitive cell. A point with * is interpolated, which is least sure for the lowest branches, and can make a real mode imaginary. At ζ = 0 the longitudinal modes have their shift for that direction.", "Wavevectors q are in the reciprocal axes of the conventional cell. After ≡ comes the shortest equivalent one.", "The values leave out spin–orbit coupling.", "The remaining notes are on the crystal's structure and ground state.", "The gap in r²SCAN is typically 20 to 30% too narrow, by our tests."], "structure": {"origin_choice": 2, "cell": {"a": 6.758, "b": 10.691, "c": 13.222}, "sites": [["La", "16f", 0.125, 0.4369, 0.125], ["W", "8a", 0.125, 0.125, 0.125], ["N", "32h", 0.0324, 0.2631, 0.4477]], "relaxed_in": "r²SCAN", "starting_structure": "a guess, made by putting other elements into another crystal's structure, and relaxing or resizing it with learned potentials"}, "values": {"has_imaginary_modes": false, "highest_frequency_cm-1": 913, "optical_frequencies_at_gamma_cm-1": [62, 64, 80, 97, 111, 125, 128, 131, 140, 148, 154, 167, 173, 176, 190, 199, 246, 266, 267, 288, 291, 316, 356, 365, 391, 394, 397, 412, 432, 479, 539, 693, 695, 702, 718, 735, 752, 906, 913], "frequencies_at_zone_boundary_cm-1": {"q = (0, 0, 1)": [31, 31, 54, 54, 98, 98, 121, 121, 125, 125, 139, 139, 153, 153, 167, 167, 182, 182, 217, 217, 267, 267, 327, 327, 358, 358, 374, 374, 400, 400, 437, 437, 485, 485, 692, 692, 724, 724, 792, 792, 909, 909], "q = (0, 1, 0)": [49, 49, 59, 59, 83, 83, 98, 98, 106, 106, 152, 152, 155, 155, 167, 167, 178, 178, 240, 240, 245, 245, 286, 286, 343, 343, 371, 371, 390, 390, 457, 457, 507, 507, 705, 705, 728, 728, 787, 787, 906, 906], "q = (1/2, 1/2, 1/2)": [58, 73, 78, 82, 88, 102, 106, 106, 108, 124, 130, 138, 146, 153, 154, 163, 187, 193, 196, 219, 245, 275, 308, 323, 344, 351, 372, 382, 390, 409, 431, 466, 480, 498, 696, 698, 713, 741, 761, 815, 907, 908], "q = (1, 0, 0) ≡ (0, 1, 1)": [61, 61, 77, 77, 104, 104, 106, 106, 116, 116, 126, 126, 156, 156, 175, 175, 176, 176, 232, 232, 257, 257, 328, 328, 363, 363, 376, 376, 386, 386, 444, 444, 457, 457, 705, 705, 752, 752, 785, 785, 906, 906]}, "dispersion_cm-1": {"(ζ, 0, 0)": {"ζ = 0": [0, 0, 0, 62, 64, 87, 97, 111, 125, 128, 140, 148, 154, 167, 173, 177, 188, 190, 199, 246, 267, 268, 288, 291, 346, 356, 365, 391, 394, 397, 412, 432, 479, 539, 695, 702, 718, 735, 752, 804, 906, 913], "ζ = 1/2*": [33, 53, 65, 89, 102, 106, 109, 113, 118, 121, 129, 138, 145, 148, 174, 179, 180, 186, 194, 217, 237, 288, 296, 326, 341, 374, 374, 374, 394, 401, 419, 447, 470, 511, 693, 703, 717, 749, 773, 797, 908, 908], "ζ = 1": [61, 61, 77, 77, 104, 104, 106, 106, 116, 116, 126, 126, 156, 156, 175, 175, 176, 176, 232, 232, 257, 257, 328, 328, 363, 363, 376, 376, 386, 386, 444, 444, 457, 457, 705, 705, 752, 752, 785, 785, 906, 906]}, "(0, ζ, 0)": {"ζ = 0": [0, 0, 0, 62, 64, 80, 97, 111, 125, 128, 131, 140, 148, 154, 167, 173, 190, 199, 215, 246, 266, 267, 291, 291, 316, 356, 365, 391, 394, 397, 432, 479, 479, 539, 693, 695, 718, 735, 752, 802, 906, 913], "ζ = 1/2*": [21, 30, 65, 70, 71, 92, 96, 106, 110, 118, 129, 134, 144, 153, 168, 175, 188, 204, 214, 237, 259, 266, 279, 293, 333, 343, 369, 384, 390, 400, 441, 470, 485, 530, 696, 704, 716, 747, 756, 800, 905, 911], "ζ = 1": [49, 49, 59, 59, 83, 83, 98, 98, 106, 106, 152, 152, 155, 155, 167, 167, 178, 178, 240, 240, 245, 245, 286, 286, 343, 343, 371, 371, 390, 390, 457, 457, 507, 507, 705, 705, 728, 728, 787, 787, 906, 906]}, "(0, 0, ζ)": {"ζ = 0": [0, 0, 0, 62, 64, 80, 97, 111, 125, 131, 140, 143, 148, 154, 167, 177, 190, 199, 203, 246, 266, 267, 288, 291, 316, 356, 391, 394, 397, 412, 432, 437, 479, 539, 693, 695, 702, 735, 752, 813, 906, 913], "ζ = 1/2*": [18, 25, 55, 61, 77, 88, 111, 115, 119, 124, 138, 144, 147, 155, 163, 179, 184, 193, 201, 251, 255, 269, 289, 330, 332, 360, 376, 385, 398, 416, 416, 456, 467, 520, 692, 693, 711, 733, 767, 808, 907, 912], "ζ = 1": [31, 31, 54, 54, 98, 98, 121, 121, 125, 125, 139, 139, 153, 153, 167, 167, 182, 182, 217, 217, 267, 267, 327, 327, 358, 358, 374, 374, 400, 400, 437, 437, 485, 485, 692, 692, 724, 724, 792, 792, 909, 909]}}, "density_of_states": {"bin_width_cm-1": 50, "percent_of_modes": [2, 12, 17, 13, 6, 4, 6, 11, 4, 6, 1, 0, 0, 3, 7, 3, 2, 0, 5]}, "mean_frequency_cm-1": 336, "mean_frequency_by_element_cm-1": {"La": 126, "W": 196, "N": 475}, "debye_temperature_of_the_mean_frequency_K": 644, "widest_gap_cm-1": 153, "branch_groups": [{"branches": 34, "range_cm-1": [0, 539], "kinetic_energy_percent": {"N": 49, "La": 35, "W": 16}}, {"branches": 6, "range_cm-1": [692, 815], "kinetic_energy_percent": {"N": 91}}, {"branches": 2, "range_cm-1": [905, 913], "kinetic_energy_percent": {"N": 100}}], "zero_point_energy_meV_per_atom": 62.4, "vibrational_free_energy_meV_per_atom": {"50 K": 62, "100 K": 59, "200 K": 47, "298 K": 26, "600 K": -75, "1000 K": -263}, "vibrational_entropy_J_per_K_mol_atoms": {"50 K": 2.5, "100 K": 7.6, "200 K": 16.8, "298 K": 23.9, "600 K": 38.9, "1000 K": 51.1}, "isochoric_heat_capacity_J_per_K_mol_atoms": {"50 K": 4.8, "100 K": 10.2, "200 K": 16.2, "298 K": 19.4, "600 K": 23.1, "1000 K": 24.2}, "isochoric_specific_heat_at_298_K_J_per_g_K": 0.263, "mean_on_site_force_constant_N_per_m": {"La": 157, "W": 792, "N": 230}, "rms_displacement_along_one_axis_at_298_K_Å": {"La": 0.082, "W": 0.07, "N": 0.096}, "rms_displacement_along_one_axis_at_0_K_Å": {"La": 0.034, "W": 0.028, "N": 0.059}, "rms_displacement_by_axis_at_298_K_Å": {"La": {"a": 0.083, "b": 0.085, "c": 0.078}, "W": {"a": 0.067, "b": 0.075, "c": 0.068}, "N": {"a": 0.097, "b": 0.098, "c": 0.093}}}, "ground_state": {"method": "r²SCAN", "program": "dft", "energy_above_hull_meV_per_atom": 0, "magnetic_order": "none"}, "notes_on_the_results": {"notes": ["The optical frequencies at Γ are without the shift of the longitudinal modes, which takes none above the highest.", "The zone's boundary is listed only where a wave doubles the cell. The softest mode there has 53% of its kinetic energy on La, 35% on W and 12% on N."]}, "run_times": {"this_property": ["r²SCAN single point (14 atoms, 128 k-points): 17 s on 4 vCPUs (AMD EPYC).", "r²SCAN single point, 51 runs: from 11 s (14 atoms, 128 k-points) to 33 s (28 atoms, 64 k-points) on 16 vCPUs (AMD EPYC), summing to 20 min.", "r²SCAN DFPT permittivity and Born charges with their ground state (14 atoms, 75 k-points, further k-points of its own for the field's response): 24 s on 16 vCPUs (AMD EPYC).", "phonopy, phonon spectrum and thermal properties from given force constants (14 atoms): 8 s on 4 vCPUs (Intel Xeon).", "phonopy, phonon density of states from given force constants (14 atoms): 4 s on 4 vCPUs (Intel Xeon).", "phonopy, phonon dispersion from given force constants (14 atoms): 1 s on 4 vCPUs (Intel Xeon).", "Together these used 5.4 vCPU-hours."]}}